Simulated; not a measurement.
{"reaction": "ScCp2Cl + Si2H6 → ScHCp2 + SiH3SiH2Cl", "what": "Exchange of ligands in the gas: Cl on Sc changes places with H on the Si of Si2H6.", "abbreviations": {"Cp": "cyclopentadienyl, C5H5"}, "about": "One reaction of two uncharged molecules in the gas. The first is a precursor for atomic layer or chemical vapour deposition, a fragment of one or the product of its earlier exchanges, and the other a co-reactant, etchant, by-product or radical that it may meet. Such reactions run where doses overlap, and are only analogues of those on a surface. The reaction was listed by rule, so the same pair may react faster in another way, and its molecules may never have been made. Each is taken as a monomer, though some, such as BH3 and many of Al's, dimerise. Formulas show which atoms are joined, and no multiple bonds.", "method": {"program": "PySCF 2.15.1, in Gaussian basis sets with density fitting. Elements beyond Kr have scalar-relativistic core potentials, and lighter ones no relativity.", "search": "The learned potential OrbMol-v2 searched each molecule's shapes, conformers and spins. It sought the path from random guesses with the bonds half made, and by drawing the free molecules together, and followed each saddle down on both sides. Isomers of one complex are taken to interconvert freely.", "structures": "The lowest few forms of each molecule and the lowest path's saddles were relaxed in ωB97X-D3(BJ), in def2-TZVP with def2-SVP on C and H. So were that path's intermediates, and the reactants' complex and the deepest one where the potential binds them by over 34 kJ/mol, in one whole spin. That functional also gave the harmonic vibrations (by finite differences), the dipoles, the Mayer bond orders and the Hirshfeld charges, whose free atoms are spherical, spin-restricted Hartree–Fock ones.", "energies": "Single points on those structures in def2-TZVPD, with no counterpoise correction. ωB97M-V is the main method, and each molecule has the spin that is lowest in it. Open shells are unrestricted, and so is a singlet saddle, pair's complex or molecule with a partly filled d shell, where ωB97X-D3(BJ) finds that lower. Those states were tested for stability only in that functional, from which the others start. The d⁰ molecules of Cr, Ru and Os were tested too, unless a doubt says otherwise, but are taken as open shells only where all four functionals prefer that by 8 kJ/mol or more, since exact exchange favours it. Other singlet molecules are restricted and untested. r²SCAN has no exact exchange, and usually puts barriers too low. Spin–orbit coupling is left out, but for the levels of free O, OH and halogen atoms, which are from separate first-order PBE0 runs in our DFT code.", "thermal_terms": "Ideal gases at 1 bar, of rigid rotors with unscaled harmonic vibrations, each in one conformer. The entropy of modes under about 100 cm⁻¹ is damped by Grimme's formula. All the methods share these terms.", "rates": "Transition-state theory from the free reactants over each saddle, with Eckart's tunnelling. That is in series with their meeting, as hard spheres 5 Å across, and with the products' parting, by detailed balance with such a meeting (or for a single product, with its falling apart at kT/h). They're forward rates, in the limit of high pressure, with any complex in a steady state. An error of 10 kJ/mol changes one eightfold at 300 °C. The shared entropies' error can be tenfold too, and isn't in the spread."}, "known_errors": ["Against measurements on small molecules, ωB97M-V missed three of our five marks. Its reaction enthalpies are off by 7 kJ/mol on average (8%) in 27 cases with no transition metal, which passed, and by 20 (24%) in 14 with one, which missed. Its 16 rates of abstraction are off threefold on average, which passed. Its 12 other rates are off twentyfold, and their changes between like cases by 106%, which missed. The worst are its only two of transition metals: Ti(NMe2)4 with NH3 is ten million times too slow, for no known reason, and Fe(CO)4 with H2, which changes spin, 20,000 times too fast. Its 20 activation energies are off by 7 kJ/mol (42%), which missed. In that order CCSD(T), which lacks that Ti case, is off by 6%, 16%, elevenfold, eightfold and 21%. Four more cases have no calculated rate. Nearly all the rates are of silanes and germanes, and none is of Mo, W, Ru, Rh or Ir, nor of an exchange between centres, a silylation, an addition to an oxo or a transfer of O.", "In 47 random cases with a rate, most of them small, a separate search from other random starts gave one over ten times higher in 1 (2%), by 300,000 times, and over ten times lower in 2.", "DFT refines only the potential's lowest saddle for a stage, unless that fails. "], "molecules": {"ScCp2Cl": {"spin": "singlet", "reacting_bonds": ["Sc–Cl 2.37 Å, order 1.00"], "charges_e": ["Sc +0.44"], "dipole_D": 3.62, "symmetry_number": 1}, "Si2H6": {"spin": "singlet", "reacting_bonds": ["Si–H 1.49 Å, order 0.95"], "charges_e": ["Si +0.20"], "dipole_D": 0.0, "symmetry_number": 6}, "ScHCp2": {"spin": "singlet", "reacting_bonds": ["Sc–H 1.82 Å, order 0.96"], "charges_e": ["Sc +0.40"], "dipole_D": 1.98, "symmetry_number": 2}, "SiH3SiH2Cl": {"spin": "singlet", "reacting_bonds": ["Si–Cl 2.06 Å, order 1.11"], "charges_e": ["Si +0.25"], "dipole_D": 1.44, "symmetry_number": 1}}, "reaction_enthalpy_at_298_K_kJ_mol": {"ωB97M-V": 127.3, "PW6B95-D3(BJ)": 133.8, "PBE0-D3(BJ)": 131.3, "r²SCAN-D4": 136.0, "range": "8.7 kJ/mol, 7% of their mean size", "signs": "agree"}, "of_which_zero_point_kJ_mol": -4.7, "ωB97M-V_reaction_free_energy_at_1_bar_kJ_mol": {"100 °C": 122.3, "200 °C": 121.0, "300 °C": 119.6, "400 °C": 118.1}, "paths": [{"whole_spin": "singlet", "tries": 76, "path": "The lowest found. A lower one may exist.", "stages": [{"no_barrier": "On the potential the free products can fall together into the reactants' complex with no barrier. ωB97X-D3(BJ) single points at 21 places on that approach, from +5 to -186 kJ/mol over those molecules in their lowest spins, show none over 4 kJ/mol, though one between two of them wouldn't show, and that functional and basis tend to bind more than ωB97M-V does."}], "lowest_complexes_found": [{"what": "the reactants' complex", "enthalpy_over_the_free_reactants_at_298_K_kJ_mol": {"ωB97M-V": -31.7, "PW6B95-D3(BJ)": -37.7, "PBE0-D3(BJ)": -31.1, "r²SCAN-D4": -26.9, "range": "10.8 kJ/mol, 34% of their mean size", "signs": "agree"}, "entropy_at_298_K_J_mol_K": -176.2, "parting": ["Sc–Cl 2.41 Å, order 0.87", "Si–H 1.50 Å, order 0.74"], "forming": ["Sc–H 2.12 Å, order 0.20", "Si–Cl 3.17 Å, order 0.06"], "other_bonds_between_the_two": ["Sc–Si 3.31 Å, order 0.15"], "charge_on_the_first_reactants_atoms_e": -0.02}]}], "rates": {"no_saddle": "The methods enter only by the reaction's free energy, so their agreement says nothing of the rate's error.", "°C": [100, 200, 300, 400], "log10_rate_constant_cm3_per_molecule_and_s": {"ωB97M-V": [-26.7, -22.9, -20.4, -18.6], "PW6B95-D3(BJ)": [-27.6, -23.6, -20.9, -19.1], "PBE0-D3(BJ)": [-27.2, -23.3, -20.7, -18.9], "r²SCAN-D4": [-27.9, -23.8, -21.1, -19.3], "range": [1.2, 0.9, 0.7, 0.7]}, "ωB97M-V_log10_chance_per_collision": [-17.2, -13.4, -11.0, -9.2], "ωB97M-V_limited_at_300_°C_by": "the products' parting, so this is only a ceiling, and the need to line up can make the real rate far lower"}, "run_times": ["search over shapes, conformers and spins, with the learned potential OrbMol-v2, 4 runs (8 to 22 atoms): 12 to 125 s each on 4 vCPUs (AMD EPYC, Intel Xeon).", "ωB97X-D3(BJ) relaxations and vibrations, and single points in four functionals, in PySCF, 2 runs (22 atoms): 1,483 to 3,565 s each on 8 vCPUs (AMD EPYC, Intel Xeon).", "ωB97X-D3(BJ) relaxations and vibrations, and single points in four functionals, in PySCF, 2 runs (8 atoms): 60 to 114 s each on 4 vCPUs (AMD EPYC, Intel Xeon).", "search for a reaction's path, with the learned potential OrbMol-v2 (30 atoms): 1,739 s on 16 vCPUs (AMD EPYC).", "ωB97X-D3(BJ) single points along a path, in PySCF (30 atoms): 1,030 s on 16 vCPUs (Intel Xeon).", "ωB97X-D3(BJ) relaxation of a complex, its vibrations, and single points in four functionals, in PySCF (30 atoms): 4,541 s on 16 vCPUs (AMD EPYC)."]}